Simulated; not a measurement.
{"property": "segregation of a dopant, solute or vacancy to a planar fault", "host": "CdTe", "host_structure": "zinc-blende", "fault": "coherent twin boundary on (1 1 1)", "guest": "interstitial He, neutral", "series": ["Interstitials at the coherent twin boundary on (1 1 1) in zinc-blende CdTe"], "definition": "A segregation energy is that of the cell with the guest at a site, less that with it at the reference, 7.1 Å from the fault's middle. A negative one means that the fault binds the guest. The twin is a rotated one, which keeps the crystal's polarity. The record is for this charge alone, which needn't be the stable one.", "method": "r²SCAN, with plane waves and PAW, in a fixed periodic cell of 240 sites, in which the faults lie 19 Å apart and the guest 16.1 Å from its images. The learned potential PET-MAD, which knows no charge, relaxed 25 starts, in the empty spheres and bonds near the fault and far from it. r²SCAN relaxed every atom from 8 starts, among them the potential's lowest forms, shaken and without symmetry. The plane waves faded out smoothly about a cutoff of 390 eV, with Gaussian smearing of 0.01 eV, and energies are taken to zero width. The k-mesh was 2×2×1, shifted off Γ. The DFT code's search for lower electronic states ran on each final structure, and included magnetic ones. HSE06 and PBEsol repeated the main sites as single points on r²SCAN's structures, at 300 and 300 eV. The structures were scaled by 0.990 for PBEsol, which brings the pure host to that functional's own volume. There is no spin–orbit coupling, and no vibration or temperature. Neighbours are listed out to 3.46 Å, or to 1.22 times the nearest one's distance if that is more.", "known_errors": "No segregation energy has been checked against a measurement. Wider or longer cells moved ten guests' energies by 0.003 eV (3%) on average, and at most by 0.019. A search with about three times the starts, and harder shakes, changed one of 32 cases drawn at random by over 0.01 eV: an interstitial H, by 0.08. None of those guests had a lone pair.", "segregation_energy_on_the_lowest_site_found_in_the_fault's_own_layers_eV": {"r2SCAN": -0.075, "HSE06": -0.079, "PBEsol": -0.081}, "agreement": "The methods agree on the sign. They span 0.006, or 8% of their mean size.", "sites": [{"height_ang": -0.21, "segregation_energy_eV": {"r2SCAN": -0.075, "HSE06": -0.079, "PBEsol": -0.081}, "r2SCAN": {"neighbours_ang": "3 Cd at 2.985, 3 Te at 3.166, 3 Te at 3.433", "bader_charge_e": -0.05, "gap_on_a_mesh_that_misses_the_band_edges_eV": 1.79}}, {"height_ang": 3.32, "segregation_energy_eV": {"r2SCAN": 0.001}, "r2SCAN": {"neighbours_ang": "4 Cd at 2.889, 6 Te at 3.280", "bader_charge_e": -0.05, "gap_on_a_mesh_that_misses_the_band_edges_eV": 1.79}}, {"height_ang": 7.1, "role": "the reference", "stands_at_eV": 0.0, "r2SCAN": {"neighbours_ang": "4 Cd at 2.889, 6 Te at 3.281", "bader_charge_e": -0.05, "gap_on_a_mesh_that_misses_the_band_edges_eV": 1.79}}, {"height_ang": -7.11, "segregation_energy_eV": {"r2SCAN": 0.146}, "r2SCAN": {"neighbours_ang": "4 Te at 2.905, 6 Cd at 3.267", "bader_charge_e": -0.06, "gap_on_a_mesh_that_misses_the_band_edges_eV": 1.78}}, {"height_ang": 8.05, "segregation_energy_eV": {"r2SCAN": 0.146}, "r2SCAN": {"neighbours_ang": "4 Te at 2.905, 6 Cd at 3.267", "bader_charge_e": -0.06, "gap_on_a_mesh_that_misses_the_band_edges_eV": 1.78}}], "relaxation_volume_at_the_reference_from_the_cell's_pressure_r2SCAN_ang3": 3.8, "clean_fault_r2SCAN": {"energy_mJ_per_m2": 4.6, "expansion_along_the_normal_ang": 0.01, "volume_for_each_site_ang3": 35.27}, "perfect_crystal_r2SCAN": {"space_group": "F-43m (216)", "unstrained_cell_to_which_the_indices_refer": {"a_ang": 6.558, "b_ang": 6.558, "c_ang": 6.558, "alpha": 90.0, "beta": 90.0, "gamma": 90.0}, "bulk_modulus_at_fixed_shape_and_sites_GPa": 40, "unstrained_gap_eV": 1.17}, "structures_r2SCAN": {"about": "The atoms are those nearest the guest, in Å from it, with z along the fault's normal.", "cell_ang": [[13.911, -8.031, 0.0], [0.0, 16.063, 0.0], [0.0, 0.0, 37.88]], "at_a_height_of_-0.21_ang": ["He 0.000 0.000 0.000", "Cd -2.357 1.361 -1.223", "Cd 0.001 -2.722 -1.224", "Cd 2.358 1.360 -1.224", "Te -2.348 1.355 1.634", "Te 0.001 -2.712 1.633", "Te 2.349 1.356 1.633", "Te -2.312 -1.335 -2.158", "Te 0.001 2.670 -2.158", "Te 2.313 -1.336 -2.158", "Cd -2.309 -1.334 2.561", "Cd 0.000 2.667 2.561", "Cd 2.309 -1.333 2.561"], "at_the_reference": ["He 0.000 0.000 0.000", "Cd 2.358 -1.361 -0.964", "Cd -2.359 -1.362 -0.964", "Cd 0.000 0.000 2.889", "Cd 0.000 2.723 -0.964", "Te -2.320 -1.339 1.894", "Te -0.001 2.679 1.893", "Te 2.319 1.339 -1.896", "Te 2.320 -1.340 1.894", "Te 0.000 -2.677 -1.896", "Te -2.319 1.339 -1.896"]}, "run_times": ["r²SCAN relaxation of the perfect crystal, in the DFT code (2 atoms): 9 s on 8 vCPUs (AMD EPYC).", "r²SCAN relaxation of a fault, with single points of it and of the perfect crystal, in the DFT code (20 atoms): 92 s on 16 vCPUs (AMD EPYC).", "a search of a guest's sites and forms on the learned potential PET-MAD (240 atoms): 218 s on 16 vCPUs (AMD EPYC).", "r²SCAN runs of the wide cell without a guest, in the DFT code, 2 runs (240 atoms): 77 to 356 s each on 16 vCPUs (AMD EPYC).", "r²SCAN relaxation and single point of a guest at one site, in the DFT code, 6 runs (241 atoms): 435 to 1,310 s each on 32 vCPUs (AMD EPYC, Intel Xeon).", "r²SCAN relaxation and single point of a guest at one site, in the DFT code, 2 runs (241 atoms): 34 to 42 s each on one H100.", "HSE06 single points on r²SCAN's structures, in the DFT code (241 atoms): 111 s on one H100.", "PBEsol search for the perfect crystal's volume, in the DFT code (2 atoms): 4 s on 8 vCPUs (AMD EPYC).", "PBEsol single points on r²SCAN's structures, in the DFT code, 2 runs (241 atoms): 479 to 516 s each on 16 vCPUs (AMD EPYC 9755, Intel Xeon)."]}